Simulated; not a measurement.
{"material": "I4₁md TaAs(001) on Pca2₁ HfO₂(100)", "family": "metals on semiconductors and insulators", "design": {"substrate": "HfO2 Pca2_1", "film": "TaAs", "fit": 1}, "method": "One abrupt interface between two stoichiometric slabs in vacuum, at 0 K, with the film strained to the substrate. The bulk runs that line the slabs up are on that build too, but HSE06's edges are from an earlier one, and keep the places that they have there against the middle of r²SCAN+rVV10's gap. Indices are on the axes of each space group's standard setting. Each crystal was relaxed beforehand in r²SCAN+rVV10 in VASP. The learned potential PET-MAD ranked its faces and endings, and with D3 chose the arrangement, and but for magnetic metals and some other magnets set the film's thinning and inner displacements and each slab's far face, which DFT holds as they are. On earlier builds of our DFT code (PAW, 480 eV, dipole correction), r²SCAN+rVV10 first relaxed up to 6 Å on each side of the interface, and the same atoms of each slab alone, for up to three pairs of endings. The reported pair is the one that then had the highest work of separation less the cost of its two cuts, which is the potential's less what the bare slabs gain in DFT. The (001) of TaAs is cut with its metal outermost, but the search's bare slab has ended with its outer bilayer slid and turned over, so that each Ta lies over an atom of As in the next bilayer, and each As over one of Ta, and its joined cell hasn't. The film is therefore joined to the substrate again. That cell ends 0.74 J/m² below the first, so it's reported, and its positions from the learned potential are that placing's. In the reported joined cell, TaAs's outer plane is wholly of As. Both bare slabs are the search's own, and may not be their lowest. Band edges are those of the unstrained bulk crystals in HSE06, plus any spin–orbit shift, lined up by the atoms' potentials in each slab's middle, and followed to the interface along any field there. The spin–orbit shifts of HfO₂ are from r²SCAN in VASP.", "check_against_measurements": {"summary": "The barriers were compared with published measurements on 249 pairs, whatever face was measured and with a pair's two barriers related by its measured gap, and were 0.45 eV off for electrons and 0.53 for holes (root mean square), with the largest misses on wide gaps. Their differences between two substrates under one metal beat predicting none, though for electrons only narrowly without the gaps of over 5 eV, but those between two metals on one substrate didn't: they were 0.44 eV off against 0.38, though 70% of those measured at 0.2 eV or more had the right sign. The works were compared with those of 62 pairs, mostly from liquid drops on ceramics or glass and then raised by 28% (the median by which the solid metals' calculated surface energies exceed their liquids' measured surface tensions), and were 0.76 J/m² too high on average, most of all on nitrides, SiC and diamond, and their differences were worse than predicting none (1.04 against 0.54 J/m²). The dipole is unchecked. Where two metals' barriers were calculated to differ by 0.65 eV or more, the measured difference was typically a third of that, so a ranking of metals is the calculation's, and may not hold in real contacts. The 25 electron barriers that were calculated at 0.6 eV or less, with 1.5 eV or more for holes, were 0.5 eV too low on average. About a fifth of the library was added after this comparison: most of its magnets, ordered alloys and semimetals, every crystal of over 24 atoms, and those with Pr, Nd or a noble gas. Eleven electron barriers with those metals, seven of them Cr's, were then 0.77 eV off, or 0.43 without Cr on BN, which was 2.2 eV too low. Three more were stopped unfinished.", "properties": {"electron barrier": {"bar": "missed, with an error in a change of substrate of 0.63 eV, against a bar of 0.40 and 1.31 for predicting no change", "least_change_taken_as_resolved": "0.65 eV"}, "hole barrier": {"bar": "missed, with an error in a change of substrate of 0.80 eV, against a bar of 0.40 and 1.71 for predicting no change", "least_change_taken_as_resolved": "0.8 eV"}}, "failed": {"a barrier's change between two metals on one substrate": "an error of 0.44 eV, against a bar of 0.40 and 0.38 for predicting no change", "work of separation": "an error in a change of 1.04 J/m², against a bar of 0.45 and 0.54 for predicting no change"}}, "known_limit": "Against measurements of liquid metals on crystals with a gap, this method's works of separation did worse than predicting no change. They are those of ideal, clean faces, and can be many times the measured ones, above all on diamond, SiC and nitrides.", "warnings": ["Nothing tests how far the two crystals would react in time, or whether this interface could be grown. Other faces, endings or oxygen contents can give very different values."], "caution": "Some of these results are doubtful; see the notes after them.", "substrate": {"formula": "HfO2", "space_group": "Pca2_1", "lattice_lengths_A": [5.223, 5.015, 5.037], "face": "(100)", "cells_in_the_ending": 1, "outer_planes_before_relaxing": "O, O at 0.5 Å, Hf at 1.1 Å, Hf at 1.4 Å (the cut goes through a plane of O₂, and leaves it partly filled, with O)", "on_the_relaxed_bare_face": "each element's outermost atom lies at a depth of 0.0 Å for O and 0.9 Å for Hf", "hse06_gap_eV": 6.04, "r2scan_rvv10_gap_without_spin_orbit_coupling_eV": 4.94, "spin_orbit_coupling_included": true, "bare_ionisation_energy_eV": 8.77, "bare_electron_affinity_eV": 2.73}, "film": {"formula": "TaAs", "space_group": "I4_1md", "lattice_lengths_A": [3.437, 3.437, 11.67], "face": "(001)", "cells_in_the_ending": 1, "outer_planes_before_relaxing": "Ta, As at 1.0 Å, Ta at 2.9 Å", "on_the_relaxed_bare_face": "each element's outermost atom lies at a depth of 0.0 Å for As and 1.0 Å for Ta", "note": "The lattice lengths are the unstrained crystal's, and the bare levels the strained film's.", "bare_work_function_eV": 4.41}, "fit": "2 cells of TaAs(001) on 1 of HfO₂(100), in 25.3 Å² and 58 atoms; the film is strained by +3.6% and +3.2% in the plane and −2.4% along its normal", "values": {"electron_barrier_eV": 1.73, "hole_barrier_eV": 4.31, "work_of_separation_J_per_m2": 1.6, "shortest_distance_across_A": 2.2, "interface_dipole_eV": -0.05}, "standard_errors": {}, "definitions": {"electron_barrier_eV": "The substrate's conduction edge less the Fermi level.", "hole_barrier_eV": "The Fermi level less the substrate's valence edge.", "work_of_separation_J_per_m2": "The energy to part the interface into two relaxed slabs, with the film still strained.", "shortest_distance_across_A": "The shortest distance between an atom of the substrate and one of the film.", "interface_dipole_eV": "How far joining raises the film's levels against the substrate's, from where a common vacuum level puts them."}, "search": ["the learned potential PET-MAD, with D3's dispersion, relaxed 32 placings, and has a work of separation of 1.03 J/m² for the first joined cell, against its own bare slabs", "HfO₂ ends, before relaxing and in one cell of its face, in O, O at 0.5 Å, Hf at 1.1 Å, Hf at 1.4 Å (the cut goes through a plane of O₂, and leaves it partly filled, with O)", "TaAs ends, before relaxing and in one cell of its face, in Ta, As at 1.0 Å, Ta at 2.9 Å"], "other_endings": [], "bonding": "shortest distance across 2.20 Å (Ta–O, the film's atom first); contacts within 1.17 times their covalent radii and 0.7 Å of both atoms' shortest: Ta–O 7.9 per nm² at 2.20–2.30 Å, As–Hf 15.8 per nm² at 2.94–3.17 Å", "structure": {"cell_A": [[5.015, 0.0, 0.0], [0.0, 5.037, 0.0], [0.0, 0.0, 43.2]], "symbols": "O O Hf Hf O O O O Hf Hf O O O O Hf Hf O O O O Hf Hf O O O O Hf Hf O O O O Hf Hf O O O O Hf Hf O O As Ta As Ta As Ta As Ta As Ta As Ta As Ta As Ta", "substrate_atoms": 42, "positions_from_the_learned_potential_A": [[0.01, 3.82, 7.36], [2.46, 1.13, 7.54], [1.2, 2.53, 8.29], [3.79, 4.99, 8.47], [2.72, 3.43, 9.16], [0.08, 1.29, 9.41], [0.11, 3.79, 9.95], [2.74, 0.84, 10.29], [3.82, 2.52, 10.88], [1.18, 5.01, 11.21], [2.18, 3.27, 11.78], [4.83, 1.26, 12.2], [4.82, 3.77, 12.51], [2.15, 0.69, 12.99], [1.17, 2.52, 13.51], [3.85, 0.0, 13.85], [2.87, 3.21, 14.37], [0.2, 1.26, 14.91], [0.2, 3.78, 15.07], [2.87, 0.69, 15.61], [3.85, 2.52, 16.12], [1.17, 0.0, 16.46], [2.15, 3.21, 16.98], [4.81, 1.26, 17.52], [4.81, 3.78, 17.68], [2.15, 0.69, 18.22], [1.17, 2.52, 18.73], [3.85, 0.0, 19.08], [2.87, 3.21, 19.59], [0.2, 1.25, 20.08], [0.18, 3.78, 20.39], [2.84, 0.74, 20.81], [3.83, 2.5, 21.38], [1.2, 0.0, 21.7], [2.26, 3.34, 22.29], [4.9, 1.27, 22.64], [4.92, 3.8, 23.17], [2.29, 0.91, 23.42], [1.22, 2.47, 24.1], [3.81, 0.03, 24.29], [2.55, 3.64, 25.02], [5.0, 1.3, 25.22], [0.0, 3.74, 35.84], [0.0, 1.22, 34.93], [3.77, 5.0, 32.95], [3.76, 2.48, 32.02], [2.51, 3.74, 30.14], [2.51, 1.22, 29.26], [0.0, 3.74, 26.52], [0.0, 1.22, 27.49], [2.51, 1.22, 35.84], [2.51, 3.74, 34.93], [1.26, 2.48, 32.95], [1.26, 5.0, 32.02], [0.0, 1.22, 30.14], [0.0, 3.74, 29.26], [2.51, 1.22, 26.52], [2.51, 3.74, 27.49]], "relaxed_positions_A": [[0.01, 3.82, 7.36], [2.46, 1.13, 7.54], [1.2, 2.53, 8.29], [3.79, 4.99, 8.47], [2.72, 3.43, 9.16], [0.08, 1.29, 9.41], [0.11, 3.79, 9.95], [2.74, 0.84, 10.29], [3.82, 2.52, 10.88], [1.18, 5.01, 11.21], [2.18, 3.27, 11.78], [4.83, 1.26, 12.2], [4.82, 3.77, 12.51], [2.15, 0.69, 12.99], [1.17, 2.52, 13.51], [3.85, 0.0, 13.85], [2.87, 3.21, 14.37], [0.2, 1.26, 14.91], [0.2, 3.78, 15.07], [2.87, 0.69, 15.61], [3.85, 2.52, 16.12], [1.17, 0.0, 16.46], [2.15, 3.21, 16.98], [4.81, 1.26, 17.52], [4.81, 3.78, 17.68], [2.15, 0.69, 18.22], [1.17, 2.52, 18.73], [3.85, 0.0, 19.08], [2.87, 3.21, 19.59], [0.2, 1.25, 20.09], [0.19, 3.77, 20.36], [2.85, 0.74, 20.8], [3.84, 2.5, 21.37], [1.19, 0.01, 21.69], [2.26, 3.34, 22.31], [4.87, 1.25, 22.65], [4.89, 3.78, 23.08], [2.24, 0.88, 23.38], [1.2, 2.48, 24.07], [3.79, -0.01, 24.26], [2.54, 3.62, 25.03], [5.01, 1.27, 25.18], [0.03, 3.69, 35.81], [0.04, 1.18, 34.89], [3.8, 4.95, 32.92], [3.8, 2.43, 31.99], [2.54, 3.69, 30.1], [2.54, 1.18, 29.25], [0.02, 3.74, 26.58], [0.02, 1.22, 27.38], [2.54, 1.18, 35.81], [2.54, 3.7, 34.89], [1.29, 2.43, 32.92], [1.29, 4.95, 31.99], [0.04, 1.18, 30.11], [0.04, 3.69, 29.24], [2.52, 1.16, 26.64], [2.53, 3.67, 27.33]], "largest_force_eV_per_A": 0.056}, "notes_on_the_results": {"warnings": ["HfO₂'s bare levels, and so the dipole, are those of its partly filled plane, and may be far from a real surface's. So may the line-up, where the crystals hardly bond.", "TaAs has few states at its Fermi level, which its faces, strain or doping can therefore move, and it's calculated without spin–orbit coupling.", "The joined cell has rearranged, moving an atom of Ta in TaAs by 2.1 Å, and another search could end elsewhere.", "Alone, the slab of TaAs has rearranged, moving an atom of Ta by 2.1 Å, much as in the joined cell. Its bare levels are that slab's, and the work is measured against it.", "The second joined cell is one more placing, and not a full search. A lower joined cell would have a higher work, and could have another line-up and dipole. The comparison with measurements had each search's own bare slabs and joined cell, so it doesn't test a work that is found this way."]}, "run_times": ["structure search with the learned potential PET-MAD and D3 (58 atoms): 134 s on 16 vCPUs (AMD EPYC).", "r²SCAN+rVV10 potentials and edges of a bulk crystal in our DFT code (12 atoms): 10 s on 16 vCPUs (Intel Xeon).", "HSE06 band edges of a bulk crystal in our DFT code (12 atoms): 11 s on 16 vCPUs (AMD EPYC).", "r²SCAN+rVV10 relaxation of a slab in our DFT code, 3 runs (16 to 58 atoms): 38 to 324 s each on 16 vCPUs (AMD EPYC, Intel Xeon).", "r²SCAN+rVV10 single point of a slab in our DFT code, 3 runs (16 to 58 atoms): 30 to 714 s each on 16 vCPUs (AMD EPYC, Intel Xeon).", "r²SCAN+rVV10 single point of a slab in our DFT code, 2 runs (58 atoms): 151 to 293 s each on 32 vCPUs (AMD EPYC, Intel Xeon).", "r²SCAN+rVV10 single point of a slab in our DFT code (42 atoms): 122 s on 16 vCPUs (AMD EPYC).", "r²SCAN+rVV10 single point of a slab in our DFT code (16 atoms): 89 s on 8 vCPUs (AMD EPYC).", "potentials and band edges of a bulk crystal in our DFT code, in r²SCAN+rVV10 (12 atoms): 6 s on 16 vCPUs (Intel Xeon).", "search of a film's placings with the learned potential PET-MAD and D3 (58 atoms): 46 s on 16 vCPUs (Intel Xeon).", "r²SCAN+rVV10 relaxation of a slab in our DFT code (58 atoms): 248 s on 16 vCPUs (AMD EPYC).", "HSE06 band edges of HfO₂, at listed points and over the zone, in our DFT code (12 atoms): 15 s on 16 vCPUs (AMD EPYC)."]}